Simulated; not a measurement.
{"title": "Ordered monolayers of R–PO(OH)₂ (R = biphenyl-4-yl) on bare Co(0001)", "method": "Plane-wave PAW DFT in VASP 6.6.1, at 0 K with no vibrations. rev-vdW-DF2 relaxed the structures, and r²SCAN+rVV10, optB88-vdW and BEEF-vdW are single points on those. The three vdW-DFs use VASP's recommended PAW datasets at 500 eV, and r²SCAN+rVV10 harder ones at 600 eV. The single points have real-space projectors, a dipole correction and on a metal a finer mesh of k-points than the relaxations. Smearing is Gaussian, of 0.15 eV on a metal and otherwise 0.03, and energies are extrapolated to none. At each density, rigid molecules with extended chains were packed from random starts, the learned potential PET-MAD-S with D3 relaxed and varied the best of those, and DFT relaxed the lowest few. The free molecule is the lowest of up to four conformers, with its chain extended. A second search on the potential began from the lowest arrangements of the heads and their protons that it had found with ethyl tails. Where a layer seemed to lie too high it had a further start, which was built from a like layer with another tail or on a like face, or came from a longer search on the potential. The face is a ferromagnet, with collinear spins.", "known_errors": "This kind of calculation missed our marks against measured monolayers, each of which was compared at its measured density, or else at the one with the lowest energy per molecule. For 33 layers the change of work function was off by 0.5 to 0.6 eV (69 to 87%, by the functional), mostly too negative, which is about as poor as guessing one value. Only 8 of those were measured from a clean face, and there rev-vdW-DF2 was off by 0.4 eV (56%). The tilts of 22 were off by 23° (109%), mostly too large. The thicknesses of 13 were off by 18%, and the densities of 18 by 19%, both mostly too small. The energies are unchecked. A second, harder search of 55 random layers found a packing over 0.1 eV lower for 3 of them, by up to 0.3 eV (16%). It moved their changes of work function, which depend strongly on the packing, by about 0.14 eV (12%) on average, and by up to 1.6 eV. Finer k-points moved 16 layers' energies by at most 0.02 eV (0.3% on average). The layer is a perfect crystal with at most three molecules in its cell, on a flat face. So small a cell can space the heads unevenly, which overstates a layer's crowding. A real layer has disordered chains, domains and pinholes, and may rebuild the face, as thiolates do on Cu, Ag and Au by binding adatoms. The search started from the stated form of the head, with acidic protons free to move, so another form may be lower. No barrier to forming the layer, or to its falling apart, was calculated. The energies leave out the entropy that a gas loses on binding, and any solvent, so they don't by themselves say which density forms. ", "face": {"name": "bare Co(0001)", "made": "The slab was cut from the bulk crystal, with 4 atomic layers. The lowest 2 are held at the bulk's places. It keeps the lattice constants of r²SCAN+rVV10, and was relaxed again in each layer's own cell."}, "molecule": {"formula": "C₁₂H₁₁O₃P", "smiles": "OP(=O)(O)c1ccc(cc1)c1ccccc1", "R": "biphenyl-4-yl"}, "equation": "R–PO(OH)₂ → RPO₃H* + ½ H₂", "notation": "* marks what is on the face, and a negative energy is downhill from the clean face and the gas. A tilt is from the face's normal, and the thickness runs from the clean face's highest atom to each molecule's highest, both other than H, and is averaged over the cell's molecules. The change of work function is that of the vacuum level over the face, against that under the slab. The change of moment is the whole cell's spin less the clean slab's, and is uncertain by about 0.2 μB, a third of a thiolate's.", "layers": [{"molecules_per_nm²": 4.76, "area_per_molecule_Å²": 21.0, "molecules_in_the_cell": 2, "k_points": "5×8, and 4×6 in r²SCAN+rVV10", "energy_of_the_equation_per_molecule_eV": {"rev-vdW-DF2": -2.24, "r²SCAN+rVV10": -2.45, "optB88-vdW": -2.63, "BEEF-vdW": -1.43}, "energy_per_area_in_rev-vdW-DF2_eV_per_nm²": -10.6, "change_of_work_function_eV": {"rev-vdW-DF2": -2.63, "r²SCAN+rVV10": -2.67, "optB88-vdW": -2.57, "BEEF-vdW": -2.44}, "change_of_moment_per_molecule_μB": {"rev-vdW-DF2": -0.1, "r²SCAN+rVV10": 0.2, "optB88-vdW": -0.1, "BEEF-vdW": -0.1}, "work_function_of_the_clean_slab_eV": {"rev-vdW-DF2": 5.23, "r²SCAN+rVV10": 5.13, "optB88-vdW": 5.23, "BEEF-vdW": 5.14}, "tilt_of_each_tail_degrees": [1, 2], "thickness_Å": 11.5, "each_molecule's_bonds_to_the_face_Å": ["O–Co 2.12, O–Co 2.14, O–Co 2.26", "O–Co 2.02, O–Co 2.10, O–Co 2.30"], "packings_relaxed_with_the_potential": 239, "DFT's_other_packings_above_it_eV_per_molecule": [0.04, 0.06, 0.08]}, {"molecules_per_nm²": 3.81, "area_per_molecule_Å²": 26.3, "molecules_in_the_cell": 2, "k_points": "4×8, and 3×6 in r²SCAN+rVV10", "energy_of_the_equation_per_molecule_eV": {"rev-vdW-DF2": -2.27, "r²SCAN+rVV10": -2.42, "optB88-vdW": -2.6, "BEEF-vdW": -1.67}, "energy_per_area_in_rev-vdW-DF2_eV_per_nm²": -8.6, "change_of_work_function_eV": {"rev-vdW-DF2": -2.36, "r²SCAN+rVV10": -2.43, "optB88-vdW": -2.31, "BEEF-vdW": -2.16}, "change_of_moment_per_molecule_μB": {"rev-vdW-DF2": -0.1, "r²SCAN+rVV10": 0.4, "optB88-vdW": -0.1, "BEEF-vdW": -0.1}, "work_function_of_the_clean_slab_eV": {"rev-vdW-DF2": 5.23, "r²SCAN+rVV10": 5.12, "optB88-vdW": 5.23, "BEEF-vdW": 5.14}, "tilt_of_each_tail_degrees": [25, 9], "thickness_Å": 11.2, "each_molecule's_bonds_to_the_face_Å": ["O–Co 2.04, O–Co 2.12, O–Co 2.21", "O–Co 2.02, O–Co 2.08"], "packings_relaxed_with_the_potential": 234, "DFT's_other_packings_above_it_eV_per_molecule": [0.01, 0.02]}, {"molecules_per_nm²": 3.17, "area_per_molecule_Å²": 31.5, "molecules_in_the_cell": 1, "k_points": "6×10, and 4×7 in r²SCAN+rVV10", "energy_of_the_equation_per_molecule_eV": {"rev-vdW-DF2": -2.36, "r²SCAN+rVV10": -2.54, "optB88-vdW": -2.72, "BEEF-vdW": -1.7}, "energy_per_area_in_rev-vdW-DF2_eV_per_nm²": -7.5, "change_of_work_function_eV": {"rev-vdW-DF2": -1.58, "r²SCAN+rVV10": -1.68, "optB88-vdW": -1.54, "BEEF-vdW": -1.43}, "change_of_moment_per_molecule_μB": {"rev-vdW-DF2": 0.1, "r²SCAN+rVV10": 0.4, "optB88-vdW": 0.1, "BEEF-vdW": 0.1}, "work_function_of_the_clean_slab_eV": {"rev-vdW-DF2": 5.23, "r²SCAN+rVV10": 5.11, "optB88-vdW": 5.23, "BEEF-vdW": 5.13}, "tilt_of_each_tail_degrees": [47], "thickness_Å": 9.1, "each_molecule's_bonds_to_the_face_Å": ["O–Co 2.05, O–Co 2.10, O–Co 2.21"], "packings_relaxed_with_the_potential": 229, "DFT's_other_packings_above_it_eV_per_molecule": [0.0, 0.19]}], "between_the_densities": {"molecules_per_nm²_with_the_lowest_energy_per_molecule": {"rev-vdW-DF2": 3.17, "r²SCAN+rVV10": 3.17, "optB88-vdW": 3.17, "BEEF-vdW": 3.17}, "one_density_is_within_0.05_eV_of_the_lowest_in_every_method": true, "energy_of_each_added_molecule_eV": {"from 3.17 to 3.81 per nm²": {"rev-vdW-DF2": -1.8, "r²SCAN+rVV10": -1.8, "optB88-vdW": -2.0, "BEEF-vdW": -1.5}, "from 3.81 to 4.76 per nm²": {"rev-vdW-DF2": -2.1, "r²SCAN+rVV10": -2.6, "optB88-vdW": -2.8, "BEEF-vdW": -0.4}}, "note": "An added molecule's energy is a small difference between two layers, which magnifies their errors several times."}, "structure_of_one_layer": {"molecules_per_nm²": 4.76, "cell_Å": [[-0.0, 8.533, 0.0], [-4.927, 0.0, 0.0], [0.0, 0.0, 36.0]], "atoms_Å": ["Co -2.46 1.42 1.00 held", "Co -1.23 0.71 3.00 held", "Co -2.46 1.43 5.06", "Co -1.21 0.76 7.02", "Co -3.69 3.56 1.00 held", "Co -2.46 2.84 3.00 held", "Co -3.70 3.57 5.02", "Co -2.54 2.85 6.99", "Co 0.00 1.42 1.00 held", "Co -3.69 0.71 3.00 held", "Co 0.01 1.42 5.04", "Co -3.68 0.66 6.96", "Co -1.23 3.56 1.00 held", "Co 0.00 2.84 3.00 held", "Co -1.25 3.55 5.04", "Co -0.01 2.85 6.93", "Co -2.46 5.69 1.00 held", "Co -1.23 4.98 3.00 held", "Co -2.44 5.69 5.02", "Co -1.20 4.92 7.00", "Co -3.69 7.82 1.00 held", "Co -2.46 7.11 3.00 held", "Co -3.71 7.81 5.03", "Co -2.45 7.11 6.92", "Co 0.00 5.69 1.00 held", "Co -3.69 4.98 3.00 held", "Co -0.01 5.70 5.05", "Co -3.65 5.03 6.94", "Co -1.23 7.82 1.00 held", "Co 0.00 7.11 3.00 held", "Co -1.22 7.84 5.04", "Co -0.04 7.11 7.01", "O -3.02 11.40 9.08", "P -2.48 10.08 9.63", "O -1.12 9.63 9.11", "O -3.53 8.93 9.21", "C -2.49 10.10 11.43", "C -1.56 9.34 12.15", "C -1.58 9.36 13.55", "C -2.54 10.11 14.24", "C -3.48 10.85 13.51", "C -3.45 10.85 12.11", "C -2.55 10.13 15.73", "C -1.61 10.89 16.44", "C -1.62 10.91 17.84", "C -2.57 10.18 18.54", "C -3.51 9.42 17.85", "C -3.51 9.40 16.45", "H -4.51 9.13 9.37", "H -0.81 8.74 11.62", "H -0.84 8.78 14.10", "H -4.24 11.43 14.03", "H -4.19 11.44 11.56", "H -0.85 11.46 15.90", "H -0.87 11.51 18.37", "H -2.58 10.19 19.64", "H -4.27 8.84 18.39", "H -4.26 8.81 15.92", "O -5.79 4.46 9.02", "P -4.97 5.63 9.55", "O -5.32 7.01 8.99", "O -3.42 5.38 9.20", "C -5.03 5.70 11.35", "C -4.08 6.49 12.03", "C -4.09 6.55 13.42", "C -5.05 5.83 14.16", "C -6.00 5.07 13.47", "C -5.99 5.00 12.08", "C -5.04 5.87 15.65", "C -6.00 6.62 16.36", "C -5.99 6.66 17.76", "C -5.03 5.93 18.47", "C -4.08 5.18 17.78", "C -4.08 5.16 16.38", "H -3.11 4.41 9.33", "H -3.33 7.05 11.47", "H -3.34 7.15 13.94", "H -6.76 4.51 14.03", "H -6.72 4.38 11.56", "H -6.76 7.19 15.81", "H -6.73 7.26 18.28", "H -5.02 5.96 19.56", "H -3.32 4.60 18.32", "H -3.33 4.57 15.85"]}, "run_times": ["rev-vdW-DF2 relaxation of a molecule in VASP, with the learned potential PET-MAD-S choosing the steps, 3 runs (27 atoms): 525 to 1,001 s each on 32 vCPUs (AMD EPYC).", "single points of a molecule in VASP, in rev-vdW-DF2, optB88-vdW, BEEF-vdW (27 atoms): 571 s on 32 vCPUs (AMD EPYC).", "single points of a molecule in VASP, in r²SCAN+rVV10 (27 atoms): 366 s on 32 vCPUs (AMD EPYC).", "rev-vdW-DF2 relaxation of a molecule in VASP, with the learned potential PET-MAD-S choosing the steps (2 atoms): 160 s on 8 vCPUs (AMD EPYC).", "single points of a molecule in VASP, in rev-vdW-DF2, optB88-vdW, BEEF-vdW (2 atoms): 206 s on 8 vCPUs (AMD EPYC).", "single points of a molecule in VASP, in r²SCAN+rVV10 (2 atoms): 183 s on 8 vCPUs (AMD EPYC).", "search over packings with the learned potential PET-MAD-S and D3, 12 runs (56 to 92 atoms): 355 to 1,236 s each on 32 vCPUs (AMD EPYC, Intel Xeon).", "rev-vdW-DF2 relaxation in VASP, with the learned potential PET-MAD-S choosing the steps, 7 runs (84 to 92 atoms): 2,690 to 10,061 s each on 32 vCPUs (AMD EPYC, Intel Xeon).", "rev-vdW-DF2 relaxation in VASP, with the learned potential PET-MAD-S choosing the steps, 13 runs (24 to 50 atoms): 1,399 to 8,995 s each on 16 vCPUs (AMD EPYC, Intel Xeon).", "single points in VASP, in rev-vdW-DF2, optB88-vdW, BEEF-vdW, with spin, 14 runs (24 to 92 atoms): 3,099 to 15,451 s each on 32 vCPUs (AMD EPYC, Intel Xeon).", "single points in VASP, in r²SCAN+rVV10, with spin, 6 runs (24 to 92 atoms): 5,904 to 25,002 s each on 32 vCPUs (AMD EPYC).", "search over packings with the learned potential PET-MAD-S and D3, 6 runs (36 to 50 atoms): 309 to 662 s each on 16 vCPUs (AMD EPYC, Intel Xeon)."]}